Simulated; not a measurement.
{"reaction": "Co(EtCp)2 + CH3OH → Co(CH3O)(EtCp) + EtCpH", "what": "Protolysis in the gas: the CH3O of CH3OH takes the place of EtCp on Co, and that leaves with its H.", "abbreviations": {"EtCpH": "1-ethylcyclopentadiene, C7H10", "EtCp": "ethylcyclopentadienyl, C7H9"}, "about": "One reaction of two uncharged molecules in the gas. The first is a precursor for atomic layer or chemical vapour deposition, a fragment of one or the product of its earlier exchanges, and the other a co-reactant, etchant, by-product or radical that it may meet. Such reactions run where doses overlap, and are only analogues of those on a surface. The reaction was listed by rule, so the same pair may react faster in another way, and its molecules may never have been made. Each is taken as a monomer, though some, such as BH3 and many of Al's, dimerise. Formulas show which atoms are joined, and no multiple bonds.", "method": {"program": "PySCF 2.15.1, in Gaussian basis sets with density fitting. Elements beyond Kr have scalar-relativistic core potentials, and lighter ones no relativity.", "search": "The learned potential OrbMol-v2 searched each molecule's shapes, conformers and spins. It sought the path from random guesses with the bonds half made, and by drawing the free molecules together, and followed each saddle down on both sides. Isomers of one complex are taken to interconvert freely.", "structures": "The lowest few forms of each molecule and the lowest path's saddles were relaxed in ωB97X-D3(BJ), in def2-TZVP with def2-SVP on C and H. So were that path's intermediates, and the reactants' complex and the deepest one where the potential binds them by over 34 kJ/mol, in one whole spin. That functional also gave the harmonic vibrations (by finite differences), the dipoles, the Mayer bond orders and the Hirshfeld charges, whose free atoms are spherical, spin-restricted Hartree–Fock ones.", "energies": "Single points on those structures in def2-TZVPD, with no counterpoise correction. ωB97M-V is the main method, and each molecule has the spin that is lowest in it. Open shells are unrestricted, and so is a singlet saddle, pair's complex or molecule with a partly filled d shell, where ωB97X-D3(BJ) finds that lower. Those states were tested for stability only in that functional, from which the others start. The d⁰ molecules of Cr, Ru and Os were tested too, unless a doubt says otherwise, but are taken as open shells only where all four functionals prefer that by 8 kJ/mol or more, since exact exchange favours it. Other singlet molecules are restricted and untested. r²SCAN has no exact exchange, and usually puts barriers too low. Spin–orbit coupling is left out, but for the levels of free O, OH and halogen atoms, which are from separate first-order PBE0 runs in our DFT code.", "thermal_terms": "Ideal gases at 1 bar, of rigid rotors with unscaled harmonic vibrations, each in one conformer. The entropy of modes under about 100 cm⁻¹ is damped by Grimme's formula. All the methods share these terms.", "rates": "Transition-state theory from the free reactants over each saddle, with Eckart's tunnelling. That is in series with their meeting, as hard spheres 5 Å across, and with the products' parting, by detailed balance with such a meeting (or for a single product, with its falling apart at kT/h). They're forward rates, in the limit of high pressure, with any complex in a steady state. An error of 10 kJ/mol changes one eightfold at 300 °C. The shared entropies' error can be tenfold too, and isn't in the spread."}, "known_errors": ["Against measurements on small molecules, ωB97M-V missed three of our five marks. Its reaction enthalpies are off by 7 kJ/mol on average (8%) in 27 cases with no transition metal, which passed, and by 20 (24%) in 14 with one, which missed. Its 16 rates of abstraction are off threefold on average, which passed. Its 12 other rates are off twentyfold, and their changes between like cases by 106%, which missed. The worst are its only two of transition metals: Ti(NMe2)4 with NH3 is ten million times too slow, for no known reason, and Fe(CO)4 with H2, which changes spin, 20,000 times too fast. Its 20 activation energies are off by 7 kJ/mol (42%), which missed. In that order CCSD(T), which lacks that Ti case, is off by 6%, 16%, elevenfold, eightfold and 21%. Four more cases have no calculated rate. Nearly all the rates are of silanes and germanes, and none is of Mo, W, Ru, Rh or Ir, nor of an exchange between centres, a silylation, an addition to an oxo or a transfer of O.", "In 47 random cases with a rate, most of them small, a separate search from other random starts gave one over ten times higher in 1 (2%), by 300,000 times, and over ten times lower in 2.", "DFT refines only the potential's lowest saddle for a stage, unless that fails. "], "molecules": {"Co(EtCp)2": {"spin": "doublet", "other_spins_over_it_kJ_mol": {"quartet": {"ωB97M-V": 13.8, "PW6B95-D3(BJ)": 22.4, "PBE0-D3(BJ)": 17.1, "r²SCAN-D4": 60.4}}, "reacting_bonds": ["Co–C 2.08 Å, order 0.49; summed over that group's 5 donor atoms, 2.16"], "charges_e": ["Co +0.11"], "dipole_D": 0.55, "symmetry_number": 2}, "CH3OH": {"spin": "singlet", "reacting_bonds": ["H–O 0.96 Å, order 0.98"], "dipole_D": 1.78, "symmetry_number": 1}, "Co(CH3O)(EtCp)": {"spin": "quartet", "reacting_bonds": ["Co–O 1.77 Å, order 0.94"], "charges_e": ["Co +0.36"], "dipole_D": 1.47, "symmetry_number": 1}, "EtCpH": {"spin": "singlet", "reacting_bonds": ["H–C 1.11 Å, order 0.92"], "dipole_D": 0.76, "symmetry_number": 1}}, "reaction_enthalpy_at_298_K_kJ_mol": {"ωB97M-V": 93.3, "PW6B95-D3(BJ)": 104.9, "PBE0-D3(BJ)": 92.1, "r²SCAN-D4": 130.4, "range": "38.3 kJ/mol, 36% of their mean size", "signs": "agree"}, "of_which_zero_point_kJ_mol": -3.5, "reaction_entropy_at_298_K_J_mol_K": 63.6, "ωB97M-V_reaction_free_energy_at_1_bar_kJ_mol": {"100 °C": 70.3, "200 °C": 65.2, "300 °C": 60.4, "400 °C": 55.8}, "paths": [{"whole_spin": "doublet", "tries": 200, "path": "The lowest found. A lower one may exist.", "stages": [{"saddle_between": "the reactants' complex and the products' complex, by descents on the potential, whose saddle is like this one", "imaginary_mode_cm-1": "1081i", "enthalpy_over_the_free_reactants_at_298_K_kJ_mol": {"ωB97M-V": 94.2, "PW6B95-D3(BJ)": 103.0, "PBE0-D3(BJ)": 84.6, "r²SCAN-D4": 72.7, "range": "30.3 kJ/mol, 34% of their mean size", "signs": "agree"}, "of_which_zero_point_kJ_mol": -6.8, "entropy_at_298_K_J_mol_K": -164.6, "parting": ["Co–C 2.18 Å, order 0.43; summed over that group's 5 donor atoms, 0.93", "H–O 1.34 Å, order 0.30"], "forming": ["Co–O 1.89 Å, order 0.55", "H–C 1.29 Å, order 0.57"], "charge_on_the_first_reactants_atoms_e": 0.07, "spin_on_them": 0.99, "structure_Å": "Co 0.00 0.00 0.00; C 4.98 -0.60 1.82; H 5.77 -0.42 2.57; H 4.73 0.37 1.36; H 5.40 -1.25 1.04; C 3.75 -1.24 2.46; H 3.37 -0.59 3.27; H 4.04 -2.18 2.96; C 2.62 -1.53 1.51; C 2.59 -1.31 0.15; H 3.39 -0.90 -0.46; C 1.29 -1.72 -0.36; H 1.07 -1.89 -1.41; C 0.52 -2.18 0.72; H -0.45 -2.68 0.66; C 1.30 -1.97 1.94; H 1.12 -2.56 2.85; C -2.97 1.11 1.97; H -3.80 0.56 1.51; H -2.25 0.38 2.38; H -3.39 1.69 2.81; C -2.27 2.02 0.96; H -1.50 2.61 1.48; H -3.00 2.75 0.55; C -1.64 1.30 -0.19; C -2.02 0.04 -0.72; H -2.82 -0.60 -0.36; C -1.09 -0.28 -1.76; H -1.08 -1.21 -2.33; C -0.20 0.82 -1.94; H 0.61 0.87 -2.66; C -0.52 1.78 -0.96; H -0.01 2.73 -0.79; C 1.23 1.52 2.07; H 2.24 1.37 1.65; H 1.32 1.66 3.16; H 0.82 2.45 1.65; O 0.38 0.43 1.80; H 0.87 -0.77 2.14"}], "lowest_complexes_found": [{"what": "the products' complex", "enthalpy_over_the_free_reactants_at_298_K_kJ_mol": {"ωB97M-V": 51.2, "PW6B95-D3(BJ)": 59.4, "PBE0-D3(BJ)": 48.2, "r²SCAN-D4": 27.9, "range": "31.5 kJ/mol, 67% of their mean size", "signs": "agree"}, "entropy_at_298_K_J_mol_K": -163.8, "parting": ["Co–C 2.10 Å, order 0.55; summed over that group's 5 donor atoms, 1.08", "H–O 4.53 Å, order 0.00"], "forming": ["Co–O 1.80 Å, order 0.91", "H–C 1.10 Å, order 0.91"], "charge_on_the_first_reactants_atoms_e": 0.22, "spin_on_them": 0.92}]}, {"whole_spin": "quartet", "tries": 200, "path": "The lowest found. A lower one may exist.", "stages": [{"saddle_between": "the reactants' complex and the products' complex, by descents on the potential, whose saddle is like this one", "imaginary_mode_cm-1": "1040i", "enthalpy_over_the_free_reactants_at_298_K_kJ_mol": {"ωB97M-V": 64.2, "PW6B95-D3(BJ)": 76.7, "PBE0-D3(BJ)": 53.7, "r²SCAN-D4": 86.0, "range": "32.3 kJ/mol, 46% of their mean size", "signs": "agree"}, "of_which_zero_point_kJ_mol": -11.7, "entropy_at_298_K_J_mol_K": -142.3, "parting": ["Co–C 2.31 Å, order 0.31; summed over that group's 5 donor atoms, 0.74", "H–O 1.32 Å, order 0.30"], "forming": ["Co–O 1.92 Å, order 0.52", "H–C 1.31 Å, order 0.57"], "charge_on_the_first_reactants_atoms_e": 0.08, "spin_on_them": 2.9, "structure_Å": "Co 0.00 0.00 0.00; C 1.51 2.63 -1.88; H 1.72 1.92 -2.69; H 2.04 3.57 -2.11; H 1.92 2.22 -0.94; C 0.00 2.88 -1.75; H -0.19 3.64 -0.97; H -0.39 3.31 -2.69; C -0.79 1.64 -1.41; C -0.71 0.38 -2.08; H -0.10 0.15 -2.95; C -1.61 -0.53 -1.44; H -1.80 -1.56 -1.73; C -2.23 0.16 -0.36; H -2.96 -0.25 0.33; C -1.72 1.50 -0.35; H -1.99 2.28 0.37; C 3.25 -1.19 -1.90; H 2.43 -0.52 -2.19; H 3.00 -2.20 -2.26; H 4.16 -0.86 -2.42; C 3.45 -1.17 -0.39; H 3.75 -0.16 -0.06; H 4.29 -1.83 -0.11; C 2.24 -1.58 0.41; C 2.12 -1.42 1.85; H 2.99 -1.42 2.52; C 0.82 -1.98 2.21; H 0.43 -2.04 3.23; C 0.15 -2.32 1.06; H -0.86 -2.73 1.00; C 1.03 -2.07 -0.08; H 0.82 -2.33 -1.11; C 0.85 2.03 2.02; H 0.48 2.85 1.38; H 0.07 1.81 2.78; H 1.75 2.39 2.55; O 1.16 0.90 1.25; H 1.75 -0.17 1.76"}]}], "rates": {"whole_spin": "quartet", "°C": [100, 200, 300, 400], "log10_rate_constant_cm3_per_molecule_and_s": {"ωB97M-V": [-23.0, -21.1, -19.8, -18.9], "PW6B95-D3(BJ)": [-24.8, -22.5, -21.0, -19.9], "PBE0-D3(BJ)": [-21.5, -19.9, -18.9, -18.1], "r²SCAN-D4": [-26.1, -23.5, -21.8, -20.6], "range": [4.6, 3.6, 2.9, 2.5]}, "ωB97M-V_log10_chance_per_collision": [-13.6, -11.8, -10.6, -9.7], "ωB97M-V_limited_at_300_°C_by": "a saddle", "ωB97M-V_tunnelling_factor_at_the_highest_saddle": [1.0, 1.0, 1.0, 1.0]}, "doubts": ["Some of these results are doubtful; see the notes after them."], "notes_on_the_results": {"doubts": ["On the potential the doublet saddle's descent towards the reactants stops in a strained form, about 55 kJ/mol over them. The way between the two wasn't sought, so the barrier may be higher.", "The rate is the quartet path's, which the reactants in their lowest spins can reach only by a change of spin. That crossing wasn't calculated, and can make it far slower.", "The doublet path, which the reactants enter with no crossing, gives a log10 rate constant of -23.5 at 300 °C in ωB97M-V, which is what would remain if they never crossed on the way in."]}, "run_times": ["search over shapes, conformers and spins, with the learned potential OrbMol-v2 (33 atoms): 531 s on 16 vCPUs (AMD EPYC).", "ωB97X-D3(BJ) relaxations and vibrations, and single points in four functionals, in PySCF, 2 runs (22 to 33 atoms): 6,387 to 18,041 s each on 16 vCPUs (AMD EPYC).", "search over shapes, conformers and spins, with the learned potential OrbMol-v2, 3 runs (6 to 22 atoms): 12 to 187 s each on 4 vCPUs (AMD EPYC).", "ωB97X-D3(BJ) relaxations and vibrations, and single points in four functionals, in PySCF, 2 runs (6 to 17 atoms): 31 to 633 s each on 4 vCPUs (AMD EPYC).", "search for a reaction's path, with the learned potential OrbMol-v2, 4 runs (39 atoms): 1,865 to 2,463 s each on 16 vCPUs (AMD EPYC, Intel Xeon).", "ωB97X-D3(BJ) saddle search and vibrations, and single points in four functionals, in PySCF, 2 runs (39 atoms): 17,624 to 18,170 s each on 16 vCPUs (AMD EPYC).", "ωB97X-D3(BJ) relaxation of a complex, its vibrations, and single points in four functionals, in PySCF (39 atoms): 22,003 s on 16 vCPUs (AMD EPYC)."]}